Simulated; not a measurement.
{"formula": "Ba2Mn3Bi2O2", "space_group": "I4/mmm", "property": "orbital make-up of the electronic states", "method": {"name": "r²SCAN, with Löwdin's projections of the states", "program": "our DFT code", "known_error": "In our tests on 61 crystals, our DFT code and VASP agreed within 0.05 eV on a centre and 1 point on a share nine times in ten, but another choice of orbitals often changes a share by 10 to 60% of itself, and typically moves a centre by 0.1 eV, or by 0.3 for an early metal's d and 0.7 for a metal's p."}, "notes": ["Our DFT code projects the states on free atoms' orbitals, made orthogonal by Löwdin's method, and our own script averages over energy, so counts and shares are approximate.", "A shell's centre is the mean energy of the middle 80% of its filled states, over all its element's atoms, and its marks are the means around their 10% and 90% points. Its count includes its share of the bonds, so a formally empty shell has one too.", "What a shell has below the lowest energy that is counted, as in the 2s bands of N, O and F, is left out, so its count can be short.", "Energies are from the Fermi level, and states are counted down to −12 eV, or −17 for Ba 5p and Bi 6s. A shell may have gaps between its marks, so its centre is a mean and needn't be a level. Weight in a distant band can pull a mark far out, and the centre too.", "Densities of states are of both spins, and are converged to about 5%, except beside narrow peaks and in dips. Those at the Fermi level are averaged over about 0.1 eV, so beside a steep edge they take in its tail.", "The rest of the states lies in shells that aren't named, such as most elements' outer s, or in no orbital, as between the atoms. Most metals' empty p shells aren't projected on, so their neighbours' counts and shares take in part of that weight.", "The empty d shell of Ba is projected on for the shares, and not for the counts.", "The d shell of Ba is wide enough to take in part of the neighbours' states, so its weight at the Fermi level can be too high.", "These states are calculated without spin–orbit coupling, which would split Ba 5p and Bi 6p.", "The remaining notes are on the crystal's structure and ground state.", "r²SCAN can give a metal moments that are too large, or that the real one lacks, and can choose the wrong order.", "r²SCAN's large moments on Mn made several metals' volumes over 5% too large in our tests."], "caution": "The crystal's structure or ground state is in some doubt; see the notes after the results.", "structure": {"cell": {"a": 4.379, "c": 21.411}, "sites": [["Ba", "4e", 0, 0, 0.42], ["Mn", "2a", 0, 0, 0], ["Mn", "4d", 0, 0.5, 0.25], ["Bi", "4e", 0, 0, 0.1678], ["O", "4c", 0, 0.5, 0]], "relaxed_in": "r²SCAN", "starting_structure": "a guess, made by putting other elements into a known structure and scaling its cell"}, "values": {"filled_shells": {"Ba 5p": {"electrons_per_atom": 5.9, "centre_eV": -13.93, "lower_mark_eV": -14.4, "upper_mark_eV": -13.1}, "Mn 3d": {"electrons_per_atom": 5.4, "centre_eV": -4.09, "lower_mark_eV": -5.1, "upper_mark_eV": -2.1}, "Bi 6s": {"electrons_per_atom": 1.8, "centre_eV": -11.6, "lower_mark_eV": -12.4, "upper_mark_eV": -9.3}, "Bi 6p": {"electrons_per_atom": 4.4, "centre_eV": -3.05, "lower_mark_eV": -5.0, "upper_mark_eV": -1.6}, "O 2p": {"electrons_per_atom": 5.3, "centre_eV": -4.2, "lower_mark_eV": -5.7, "upper_mark_eV": -2.8}}, "states_at_the_fermi_level_per_eV_per_atom": 0.093, "mean_states_per_eV_per_atom_in_ranges_from_the_fermi_level": {"−1.5 to 0 eV": 0.12, "−0.3 to 0 eV": 0.031, "0 to 0.3 eV": 0.41, "0 to 1.5 eV": 0.76}, "shares_at_the_fermi_level_percent": {"Mn 3d": 57, "Ba 5d": 15, "O 2p": 7, "Bi 6p": 1, "Bi 6s": 1, "the rest": 19}, "states_at_the_fermi_level_per_eV_per_atom_of_its_element": {"Ba 5d": 0.064, "Mn 3d": 0.16, "Bi 6s": 0.003, "Bi 6p": 0.004, "O 2p": 0.031}}, "ground_state": {"method": "r²SCAN", "program": "our DFT code", "energy_above_hull_meV_per_atom": 34, "magnetic_order": "antiferromagnetic"}, "notes_on_the_results": {"notes": ["Within 1.5 eV of the Fermi level the density of states, per eV and atom and averaged over about 0.1 eV, is highest (1.33) at +1.10 eV. Within 1.5 eV of the Fermi level it is lowest (0.025) at −0.25 eV.", "The remaining notes are on the crystal's structure and ground state.", "The ground state's bands, in r²SCAN, touch or overlap only slightly, and that functional can close a real gap."]}, "run_times": {"this_property": ["Our DFT code, r²SCAN single point with density of states, 2 runs (18 atoms, 192 k-points, 675-point k-mesh for the density of states, spin-polarised): 79 to 83 s each on 16 vCPUs (AMD EPYC).", "Of these, the runs added for the analysis of the shells (methods run: r²SCAN) used 21 vCPU-minutes.", "Of these, the runs added for the analysis of the Fermi level (methods run: r²SCAN) used 22 vCPU-minutes.", "A calculation may also rest on runs that weren't added for it."]}}